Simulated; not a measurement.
{"formula": "Sc6Ru2Al", "space_group": "Immm", "property": "plasma frequency and Fermi velocity", "method": {"name": "r²SCAN", "program": "The DFT code and BoltzTraP2 26.3.1", "known_error": "In our tests on 28 metals, its plasma frequencies missed the measured ones by 13% in the median and were mostly too high, most of all in the magnets Fe and FeSn, at 1.7 and 2.6 times the measured."}, "notes": ["BoltzTraP2 interpolated the bands from 1728 irreducible k-points. The sums over the Fermi surface are at 300 K, without spin–orbit coupling. The plasma frequency is Drude's, unscreened. All electrons are taken to have one mean free path λ, which isn't calculated. Correlations that make electrons heavier are left out."], "structure": {"cell": {"a": 8.672, "b": 8.764, "c": 9.801}, "sites": [["Sc", "8l", 0, 0.2983, 0.2411], ["Sc", "8m", 0.1925, 0, 0.1685], ["Sc", "8n", 0.2866, 0.3181, 0], ["Ru", "4g", 0, 0.1797, 0], ["Ru", "4i", 0, 0, 0.3634], ["Al", "2b", 0, 0.5, 0.5], ["Al", "2d", 0.5, 0, 0.5]], "relaxed_in": "r²SCAN", "starting_structure": "a guess, made by putting other elements into a known structure and scaling its cell"}, "values": {"plasma_frequency_eV": 1.61, "rms_fermi_velocity_1e5_m_per_s": 1.72, "resistivity_times_mean_free_path_1e-16_ohm_m2": 34.7, "lowest_plasma_frequency_eV": 1.53, "highest_plasma_frequency_eV": 1.71, "resistivity_times_mean_free_path_along_best_axis_1e-16_ohm_m2": 31.7, "resistivity_times_mean_free_path_along_worst_axis_1e-16_ohm_m2": 39.4}, "ground_state": {"method": "r²SCAN", "program": "dft", "energy_above_hull_meV_per_atom": 46, "magnetic_order": "none"}, "notes_on_the_results": {"notes": ["The plasma frequency is 1.71 eV along a, 1.60 along c and 1.53 along b, with a root mean square of 1.61. On their own k-mesh, these sums have 0.70 states per eV and atom at the Fermi level.", "The resistivity times λ is 31.7 × 10⁻¹⁶ Ω m² along a, 33.8 along c and 39.4 along b, with a harmonic mean of 34.7."]}, "run_times": {"this_property": ["r²SCAN single point with band energies, 10 runs (18 atoms, 5×5×5 k-mesh): from 17 s (bands at 38 k-points) to 2.4 min (bands at 864 k-points) on 16 vCPUs, summing to 10 min.", "BoltzTraP2, band interpolation and Boltzmann transport, 5 runs (18 atoms, 10 bands): from 6 s (38 irreducible k-points) to 25 s (1,728 irreducible k-points) on 4 vCPUs (AMD EPYC), summing to 53 s.", "Together these used 2.8 vCPU-hours."]}}